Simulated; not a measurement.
{"formula": "La5GdN6", "space_group": "P1", "property": "orbital make-up of the electronic states", "method": {"name": "r²SCAN, with Löwdin's projections of the states", "program": "our DFT code", "known_error": "In our tests on 61 crystals, our DFT code and VASP agreed within 0.05 eV on a centre and 1 point on a share nine times in ten, but another choice of orbitals often changes a share by 10 to 60% of itself, and typically moves a centre by 0.1 eV, or by 0.3 for an early metal's d and 0.7 for a metal's p."}, "notes": ["Our DFT code projects the states on free atoms' orbitals, made orthogonal by Löwdin's method, and our own script averages over energy, so counts and shares are approximate.", "A shell's centre is the mean energy of the middle 80% of its filled states, over all its element's atoms, and its marks are the means around their 10% and 90% points. Its count includes its share of the bonds, so a formally empty shell has one too.", "What a shell has below the lowest energy that is counted, as in the 2s bands of N, O and F, is left out, so its count can be short.", "r²SCAN puts Gd's filled 4f states about 3 eV too high, and its empty ones too low.", "Energies are from the valence-band top, and states are counted down to −12 eV. A shell may have gaps between its marks, so its centre is a mean and needn't be a level. Weight in a distant band can pull a mark far out, and the centre too.", "The shares of the highest filled and the lowest empty state are means over any states that are degenerate with them. Those within 0.3 eV can differ, since a flatter band nearby can outweigh that state.", "The rest of the states lies in shells that aren't named, such as most elements' outer s, or in no orbital, as between the atoms. Most metals' empty p shells aren't projected on, so their neighbours' counts and shares take in part of that weight.", "The d shells of La and Gd are wide enough to take in part of the neighbours' states, so their weight in the filled states can be too high.", "The f shell of La is empty in the free atom, so its count is mixed in from other states, and its weight in the filled states depends much on the projection.", "r²SCAN puts the empty f levels of La too low, so their share of the lowest empty states can be too high.", "These states are calculated without spin–orbit coupling, which would split Gd 4f.", "The remaining notes are on the crystal's structure and ground state.", "r²SCAN can choose the wrong magnetic order, or give one to a crystal that really has none."], "caution": "The crystal's structure or ground state is in some doubt; see the notes after the results.", "values": {"filled_shells": {"La 5d": {"electrons_per_atom": 1.5, "centre_eV": -1.77, "lower_mark_eV": -6.7, "upper_mark_eV": -0.8}, "La 4f": {"electrons_per_atom": 0.2, "centre_eV": -1.29, "lower_mark_eV": -5.2, "upper_mark_eV": -0.6}, "Gd 5d": {"electrons_per_atom": 1.5, "centre_eV": -1.7, "lower_mark_eV": -7.1, "upper_mark_eV": -0.8}, "Gd 4f": {"electrons_per_atom": 7.1, "centre_eV": -3.63, "lower_mark_eV": -3.7, "upper_mark_eV": -3.6}, "N 2p": {"electrons_per_atom": 4.0, "centre_eV": -1.41, "lower_mark_eV": -2.4, "upper_mark_eV": -0.6}}, "shares_within_0.3_eV_of_the_valence_band_top_percent": {"N 2p": 81, "La 5d": 5, "La 4f": 2, "Gd 5d": 1, "the rest": 10}, "shares_within_0.3_eV_of_the_conduction_band_bottom_percent": {"La 5d": 61, "N 2p": 21, "Gd 5d": 9, "La 4f": 7, "Gd 4f": 1, "the rest": 2}, "shares_of_the_highest_filled_state_percent": {"N 2p": 87, "La 5d": 1, "the rest": 11}, "shares_of_the_lowest_empty_state_percent": {"La 5d": 53, "N 2p": 29, "Gd 5d": 8, "La 4f": 7, "the rest": 3}, "other_spins_edge_below_the_valence_band_top_eV": 0.02, "other_spins_edge_above_the_conduction_band_bottom_eV": 0.02, "top_and_bottom_have_opposite_spins": true}, "structure": {"cell": {"a": 6.463, "b": 6.374, "c": 6.378, "alpha": 72.17, "beta": 60.88, "gamma": 80.92}, "sites": [["La", "1a", 0, 0, 0], ["La", "1a", 0.0056, 0.4977, 0.4978], ["La", "1a", 0.3397, 0.4984, 0.8306], ["La", "1a", 0.3454, 0.0006, 0.3262], ["La", "1a", 0.6724, -0.0046, 0.6664], ["Gd", "1a", 0.6726, 0.4992, 0.1648], ["N", "1a", 0.3357, 0.2135, 0.6163], ["N", "1a", 0.3509, 0.7068, 0.118], ["N", "1a", 0.6671, 0.2253, 0.9511], ["N", "1a", 0.6674, 0.716, 0.4386], ["N", "1a", 0.9817, 0.7056, 0.8036], ["N", "1a", 0.9967, 0.2155, 0.2842]], "relaxed_in": "r²SCAN", "starting_structure": "a guess, made by putting other elements into another crystal's structure, and relaxing or resizing it with learned potentials"}, "ground_state": {"method": "r²SCAN", "program": "our DFT code", "energy_above_hull_meV_per_atom": 16, "magnetic_order": "ferromagnetic", "kind_of_order_is_decided_in_this_method": false}, "notes_on_the_results": {"notes": ["The remaining notes are on the crystal's structure and ground state.", "The crystal's structure is within 0.1 Å of space group Cm.", "The magnetic order is undecided, since the lowest states are too close to rank with confidence.", "At its size, the gap in r²SCAN is typically 20 to 40% too narrow, by our tests, and can be under half the real one."]}, "run_times": {"this_property": ["Our DFT code, r²SCAN single point with density of states (12 atoms, 100 k-points, 990-point k-mesh for the density of states, spin-polarised): 5.9 min on 16 vCPUs (Intel Xeon)."]}}